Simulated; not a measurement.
{"series": "Thermal ALD from Mo(C6H6)2 and O2 and then H2", "what_changes": "the film or its face", "about": "These values are gathered from the members' own records, and the series may have further members that aren't given here. A pair of members is compared in the methods that have both. The methods disagree on it if two put it in opposite orders, each by more than any stated margin, and it's otherwise too close to tell if one is within that margin. Signs are counted likewise. A percentage is null where the mean size is within the margin. Agreement between methods doesn't show that they're right.", "quantities": [{"quantity": "the lowest temperature at which the film grows, limited or not, in K", "methods_and_checks": ["Our own mean-field simulations of thermal ALD on one face of the film, every 25 °C from 50 to 650 °C, with rate constants from plane-wave DFT: rev-vdW-DF2's structures and vibrations, and each functional's single points. The model has only the film's own surface and buries free carbon only where a quantity says so, so it can miss the decomposition that ends a real window. It assumes that by-products never return, so that an uphill cycle can run, that a dose of Si or B limits itself, and that just one layer of a compound film can react in a cycle, and mixes freely. It also assumes that H and a co-reactant's own species don't crowd the precursor's, though in DFT's layers they do. Many windows rest on that, so a note gives rev-vdW-DF2's value with shared crowding where it differs. Each cycle has its own list of steps, whose choice can change a carbon-bearing precursor's growth hundreds of times, and decide whether there is any. A full layer can jam, since a step's products need their whole size in it, which can give a false lack of growth. Growth can be very sensitive to those sizes: making one residue 7% smaller cut one cycle's a hundredfold, and giving fragments that differ only in H their own sizes, in place of one, moved some onsets by over 200 K, in several functionals alike. Growth counts as the film's where it's near its composition, the precursor doesn't go on depositing with its residues, and no one foreign solid stays favoured, with over one atom a nm² of its foreign elements on the face, through all the doses (in unlimited growth, the precursor's) of the last cycle, or of most of the last ones where they swing. One usually is after some dose, so a real film may be impure. Growth doesn't count as self-limited where a longer dose of the precursor, or of a co-reactant with Al or Zn, was found to raise the deposit steeply, to several layers. All four functionals put every checked deposition from a halide, a carbonyl or RuO4 too far uphill, by about half of its enthalpy's mean size, so a lack of growth, or etching, may be false even where they agree. This model missed our pass mark against published processes (70% of each outcome right, and temperatures within 50 K, better than guessing their median and 75% in order). So did an earlier version, whose cases guided its changes. It ran at its own doses, on flat faces, and is fitted to no case, but wasn't built blind to any. Growth counted, self-limited or not, at any temperature that the paper tried, unless one foreign solid stayed favoured. The figures are rev-vdW-DF2's. Its new cases are too few for a pass. Of 6 processes that grew the metal, it grew it in 3, but all of those are just old cases with one more dose. In 6 that grew an oxide or a nitride, it grew no metal, but nothing else either. For 7 precursors, its temperatures of decomposition were a mean 219 K from the published ones (42% of the absolute temperature; +162 K with its sign), or 120 K (23%; +40 K) if their carbon can become graphite, against 85 K for guessing their median. Many of the published ones are only upper bounds, and one is disputed. On the old cases, which are no test of the changes, it grew the metal in 19 of the 24 that did (RPBE in 4, and rev-vdW-DF2 in 2 if every adsorbate crowds every other), and wrongly in 3 of the 11 that didn't. It was off by 78 K (16%; +58 K) in 18 lowest reported temperatures of growth, against 47 K for guessing, and by 267 K (50%; +255 K) in 8 of decomposition, or 126 K (24%; +37 K) with graphite, against 86 K. Temperatures outside 50 to 650 °C count as those ends, and without graphite 9 of the 15 precursors didn't decompose below 650 °C. Most of the processes that grew the metal burn the ligands of Ru, Rh or Ir, and none confirms the model's growth from a chloride, or of a silicide or an aluminide. The model also missed our pass mark on published processes for Co, Cu, Ni, Pt, W and four nitrides, with no silicide or aluminide among them. They were listed beforehand, but the model was then changed after runs on closely related cycles, and a few weren't calculated. In rev-vdW-DF2 it grew the metal in 13 of 15 that did (7 if every adsorbate crowds every other, and 4 in RPBE), though two of those were only a Cu precursor's own decomposition. The count stayed at 13 until more of nitrogen's steps were added, which made it 14, but that came after these results had been seen, so the gain is no test. It grew the metal in just 2 of 12 more that had been set aside as poorer tests. It grew a conducting nitride in 2 of 10 that did, and only from 450 °C. Of 28 that gave an oxide, another nitride or nothing, it wrongly grew the conductor in 11 (4 with that crowding), and nothing in 14. With O₂ or O₃ as the only co-reactant, all 12 processes of Co, Cu, Ni and W really gave oxides, but it gave the metal in 7. It was off by a mean 122 K (23% of the absolute temperature; +89 K with its sign) in 11 lowest reported temperatures of growth, most of all on the nitrides, against 79 K for guessing their median. In 11 temperatures of decomposition, many only bounds and none on Cu or Ni, it was off by 264 K (51%; +264 K), or 135 K (26%; +84 K) with graphite, against 66 K. Those figures count as 650 °C the 2 that didn't grow below that, and the 7 that didn't decompose (1 with graphite)."], "members": [{"member": "Mo(110)", "note": "None up to 923 K in rev-vdW-DF2, r²SCAN+rVV10 and optB88-vdW. The cycles already deposit from 548 K in rev-vdW-DF2 (solid MoC) and 548 K in r²SCAN+rVV10 (solid MoC), and only the favouring of that solid keeps this from counting. How much of it would form wasn't calculated. At 225 °C in RPBE the deposit rises in step with the precursor's dose, though the precursor alone deposits almost nothing. That run has only the shared steps, and may crowd the precursor's own O, N or Si differently, so either result may be false. The precursor's carbon has no sink in the model's main runs, so any that stays shuts the face, and limits the growth by assumption. A lack of deposition by the precursor alone, or a window's upper end, is therefore no sign that it's stable. In the other limit, if its carbon can also become graphite with no barrier, which may be too easy, the precursor alone first goes on depositing at 150 °C in rev-vdW-DF2. Growth counts as self-limited at 425 to 650 °C in rev-vdW-DF2; 475 to 650 °C in r²SCAN+rVV10, though it's unlimited at a lower temperature. Only thresholds tell the two apart, so it may still rise in step with the dose. Near or below the simulated amounts of O*, DFT's layers rebuild the face or react, so their saturation is unsure, and a real face may go on reacting."}, {"member": "Mo(111)", "note": "None up to 923 K in RPBE. With shared crowding, 798 K. How much of it would form wasn't calculated. At 350 °C rev-vdW-DF2 favours solid C after Mo(C6H6)2, by 0.86 eV an atom; and MoO2 after O2, by 1.55 eV an atom. The model keeps such atoms on top, for another dose to remove, so a real film may be less pure, or that solid. The precursor's carbon has no sink in the model's main runs, so any that stays shuts the face, and limits the growth by assumption. A lack of deposition by the precursor alone, or a window's upper end, is therefore no sign that it's stable. In the other limit, if its carbon can also become graphite with no barrier, which may be too easy, the precursor alone first goes on depositing at 250 °C in rev-vdW-DF2. MoO3 leaves as fast as its vapour pressure in the model allows at 625 to 650 °C in rev-vdW-DF2; 300 to 375 °C in RPBE. That rate is an upper bound, and the pressure can be several powers of ten off, so any etching, onset or end of growth there is unsure. At 325 °C in RPBE the cycles don't settle, but swing, and their mean is given. Such swings need the model's uniform layer, and may not be real. Up to 400 °C the film is etched as MoO3 in only some functionals (325 to 400 °C in RPBE), so that may be their error. At 325 °C that gas's vapour pressure is about 1e-17 Pa in rev-vdW-DF2, 1e-21 Pa in r²SCAN+rVV10, 1e-19 Pa in optB88-vdW and 1e-6 Pa in RPBE. Near or below the simulated amounts of O*, DFT's layers rebuild the face or react, so their saturation is unsure, and a real face may go on reacting."}, {"member": "Mo(321)", "note": "With shared crowding, none. At 375 °C rev-vdW-DF2 favours solid C after Mo(C6H6)2, by 0.42 eV an atom; and MoO2 after O2, by 1.53 eV an atom; and MoO2 after H2, by 0.40 eV an atom. The model keeps such atoms on top, for another dose to remove, so a real film may be less pure, or that solid. In the model all sites are alike, and each fragment and top has the best place that was found, so on this face every site can act as the step's edge, and the terraces have no paths of their own. As the precursor lands, a ligand already lets go of much of its hold on the metal, so its binding includes that, and its first barriers aren't those of the whole molecule. Whether a search finds such a form is partly chance, and can make similar precursors' binding differ by over 2 eV. The precursor's carbon has no sink in the model's main runs, so any that stays shuts the face, and limits the growth by assumption. A lack of deposition by the precursor alone, or a window's upper end, is therefore no sign that it's stable. In the other limit, if its carbon can also become graphite with no barrier, which may be too easy, the precursor alone first goes on depositing at 150 °C in rev-vdW-DF2. MoO3 leaves as fast as its vapour pressure in the model allows at 300 to 350 °C in RPBE. That rate is an upper bound, and the pressure can be several powers of ten off, so any etching, onset or end of growth there is unsure. Near or below the simulated amounts of C* and O*, DFT's layers rebuild the face or react, so their saturation is unsure, and a real face may go on reacting.", "r²SCAN+rVV10": 673.0, "optB88-vdW": 648.0}]}, {"quantity": "the lowest temperature at which the precursor by itself goes on depositing its metal, or a carbide, nitride, oxide or phosphide of it, in K", "methods_and_checks": ["Our own mean-field simulations of thermal ALD on one face of the film, every 25 °C from 50 to 650 °C, with rate constants from plane-wave DFT: rev-vdW-DF2's structures and vibrations, and each functional's single points. The model has only the film's own surface and buries free carbon only where a quantity says so, so it can miss the decomposition that ends a real window. It assumes that by-products never return, so that an uphill cycle can run, that a dose of Si or B limits itself, and that just one layer of a compound film can react in a cycle, and mixes freely. It also assumes that H and a co-reactant's own species don't crowd the precursor's, though in DFT's layers they do. Many windows rest on that, so a note gives rev-vdW-DF2's value with shared crowding where it differs. Each cycle has its own list of steps, whose choice can change a carbon-bearing precursor's growth hundreds of times, and decide whether there is any. A full layer can jam, since a step's products need their whole size in it, which can give a false lack of growth. Growth can be very sensitive to those sizes: making one residue 7% smaller cut one cycle's a hundredfold, and giving fragments that differ only in H their own sizes, in place of one, moved some onsets by over 200 K, in several functionals alike. Growth counts as the film's where it's near its composition, the precursor doesn't go on depositing with its residues, and no one foreign solid stays favoured, with over one atom a nm² of its foreign elements on the face, through all the doses (in unlimited growth, the precursor's) of the last cycle, or of most of the last ones where they swing. One usually is after some dose, so a real film may be impure. Growth doesn't count as self-limited where a longer dose of the precursor, or of a co-reactant with Al or Zn, was found to raise the deposit steeply, to several layers. All four functionals put every checked deposition from a halide, a carbonyl or RuO4 too far uphill, by about half of its enthalpy's mean size, so a lack of growth, or etching, may be false even where they agree. This model missed our pass mark against published processes (70% of each outcome right, and temperatures within 50 K, better than guessing their median and 75% in order). So did an earlier version, whose cases guided its changes. It ran at its own doses, on flat faces, and is fitted to no case, but wasn't built blind to any. Growth counted, self-limited or not, at any temperature that the paper tried, unless one foreign solid stayed favoured. The figures are rev-vdW-DF2's. Its new cases are too few for a pass. Of 6 processes that grew the metal, it grew it in 3, but all of those are just old cases with one more dose. In 6 that grew an oxide or a nitride, it grew no metal, but nothing else either. For 7 precursors, its temperatures of decomposition were a mean 219 K from the published ones (42% of the absolute temperature; +162 K with its sign), or 120 K (23%; +40 K) if their carbon can become graphite, against 85 K for guessing their median. Many of the published ones are only upper bounds, and one is disputed. On the old cases, which are no test of the changes, it grew the metal in 19 of the 24 that did (RPBE in 4, and rev-vdW-DF2 in 2 if every adsorbate crowds every other), and wrongly in 3 of the 11 that didn't. It was off by 78 K (16%; +58 K) in 18 lowest reported temperatures of growth, against 47 K for guessing, and by 267 K (50%; +255 K) in 8 of decomposition, or 126 K (24%; +37 K) with graphite, against 86 K. Temperatures outside 50 to 650 °C count as those ends, and without graphite 9 of the 15 precursors didn't decompose below 650 °C. Most of the processes that grew the metal burn the ligands of Ru, Rh or Ir, and none confirms the model's growth from a chloride, or of a silicide or an aluminide. The model also missed our pass mark on published processes for Co, Cu, Ni, Pt, W and four nitrides, with no silicide or aluminide among them. They were listed beforehand, but the model was then changed after runs on closely related cycles, and a few weren't calculated. In rev-vdW-DF2 it grew the metal in 13 of 15 that did (7 if every adsorbate crowds every other, and 4 in RPBE), though two of those were only a Cu precursor's own decomposition. The count stayed at 13 until more of nitrogen's steps were added, which made it 14, but that came after these results had been seen, so the gain is no test. It grew the metal in just 2 of 12 more that had been set aside as poorer tests. It grew a conducting nitride in 2 of 10 that did, and only from 450 °C. Of 28 that gave an oxide, another nitride or nothing, it wrongly grew the conductor in 11 (4 with that crowding), and nothing in 14. With O₂ or O₃ as the only co-reactant, all 12 processes of Co, Cu, Ni and W really gave oxides, but it gave the metal in 7. It was off by a mean 122 K (23% of the absolute temperature; +89 K with its sign) in 11 lowest reported temperatures of growth, most of all on the nitrides, against 79 K for guessing their median. In 11 temperatures of decomposition, many only bounds and none on Cu or Ni, it was off by 264 K (51%; +264 K), or 135 K (26%; +84 K) with graphite, against 66 K. Those figures count as 650 °C the 2 that didn't grow below that, and the 7 that didn't decompose (1 with graphite)."], "members": [{"member": "Mo(110)", "note": "Perhaps lower in RPBE. At 225 °C in RPBE the deposit rises in step with the precursor's dose, though the precursor alone deposits almost nothing. That run has only the shared steps, and may crowd the precursor's own O, N or Si differently, so either result may be false. The precursor's carbon has no sink in the model's main runs, so any that stays shuts the face, and limits the growth by assumption. A lack of deposition by the precursor alone, or a window's upper end, is therefore no sign that it's stable. In the other limit, if its carbon can also become graphite with no barrier, which may be too easy, the precursor alone first goes on depositing at 150 °C in rev-vdW-DF2."}, {"member": "Mo(111)", "note": "No temperature can be given in rev-vdW-DF2, r²SCAN+rVV10, optB88-vdW and RPBE. The precursor's carbon has no sink in the model's main runs, so any that stays shuts the face, and limits the growth by assumption. A lack of deposition by the precursor alone, or a window's upper end, is therefore no sign that it's stable. In the other limit, if its carbon can also become graphite with no barrier, which may be too easy, the precursor alone first goes on depositing at 250 °C in rev-vdW-DF2."}, {"member": "Mo(321)", "note": "No temperature can be given in rev-vdW-DF2 and r²SCAN+rVV10. In the model all sites are alike, and each fragment and top has the best place that was found, so on this face every site can act as the step's edge, and the terraces have no paths of their own. As the precursor lands, a ligand already lets go of much of its hold on the metal, so its binding includes that, and its first barriers aren't those of the whole molecule. Whether a search finds such a form is partly chance, and can make similar precursors' binding differ by over 2 eV. The precursor's carbon has no sink in the model's main runs, so any that stays shuts the face, and limits the growth by assumption. A lack of deposition by the precursor alone, or a window's upper end, is therefore no sign that it's stable. In the other limit, if its carbon can also become graphite with no barrier, which may be too easy, the precursor alone first goes on depositing at 150 °C in rev-vdW-DF2. Near or below the simulated amounts of C*, DFT's layers rebuild the face or react, so their saturation is unsure, and a real face may go on reacting."}]}, {"quantity": "the lowest temperature at which one dose of the precursor by itself leaves a C atom a nm² in broken ligands, in K", "methods_and_checks": ["Our own mean-field simulations of thermal ALD on one face of the film, every 25 °C from 50 to 650 °C, with rate constants from plane-wave DFT: rev-vdW-DF2's structures and vibrations, and each functional's single points. The model has only the film's own surface and buries free carbon only where a quantity says so, so it can miss the decomposition that ends a real window. It assumes that by-products never return, so that an uphill cycle can run, that a dose of Si or B limits itself, and that just one layer of a compound film can react in a cycle, and mixes freely. It also assumes that H and a co-reactant's own species don't crowd the precursor's, though in DFT's layers they do. Many windows rest on that, so a note gives rev-vdW-DF2's value with shared crowding where it differs. Each cycle has its own list of steps, whose choice can change a carbon-bearing precursor's growth hundreds of times, and decide whether there is any. A full layer can jam, since a step's products need their whole size in it, which can give a false lack of growth. Growth can be very sensitive to those sizes: making one residue 7% smaller cut one cycle's a hundredfold, and giving fragments that differ only in H their own sizes, in place of one, moved some onsets by over 200 K, in several functionals alike. Growth counts as the film's where it's near its composition, the precursor doesn't go on depositing with its residues, and no one foreign solid stays favoured, with over one atom a nm² of its foreign elements on the face, through all the doses (in unlimited growth, the precursor's) of the last cycle, or of most of the last ones where they swing. One usually is after some dose, so a real film may be impure. Growth doesn't count as self-limited where a longer dose of the precursor, or of a co-reactant with Al or Zn, was found to raise the deposit steeply, to several layers. All four functionals put every checked deposition from a halide, a carbonyl or RuO4 too far uphill, by about half of its enthalpy's mean size, so a lack of growth, or etching, may be false even where they agree. This model missed our pass mark against published processes (70% of each outcome right, and temperatures within 50 K, better than guessing their median and 75% in order). So did an earlier version, whose cases guided its changes. It ran at its own doses, on flat faces, and is fitted to no case, but wasn't built blind to any. Growth counted, self-limited or not, at any temperature that the paper tried, unless one foreign solid stayed favoured. The figures are rev-vdW-DF2's. Its new cases are too few for a pass. Of 6 processes that grew the metal, it grew it in 3, but all of those are just old cases with one more dose. In 6 that grew an oxide or a nitride, it grew no metal, but nothing else either. For 7 precursors, its temperatures of decomposition were a mean 219 K from the published ones (42% of the absolute temperature; +162 K with its sign), or 120 K (23%; +40 K) if their carbon can become graphite, against 85 K for guessing their median. Many of the published ones are only upper bounds, and one is disputed. On the old cases, which are no test of the changes, it grew the metal in 19 of the 24 that did (RPBE in 4, and rev-vdW-DF2 in 2 if every adsorbate crowds every other), and wrongly in 3 of the 11 that didn't. It was off by 78 K (16%; +58 K) in 18 lowest reported temperatures of growth, against 47 K for guessing, and by 267 K (50%; +255 K) in 8 of decomposition, or 126 K (24%; +37 K) with graphite, against 86 K. Temperatures outside 50 to 650 °C count as those ends, and without graphite 9 of the 15 precursors didn't decompose below 650 °C. Most of the processes that grew the metal burn the ligands of Ru, Rh or Ir, and none confirms the model's growth from a chloride, or of a silicide or an aluminide. The model also missed our pass mark on published processes for Co, Cu, Ni, Pt, W and four nitrides, with no silicide or aluminide among them. They were listed beforehand, but the model was then changed after runs on closely related cycles, and a few weren't calculated. In rev-vdW-DF2 it grew the metal in 13 of 15 that did (7 if every adsorbate crowds every other, and 4 in RPBE), though two of those were only a Cu precursor's own decomposition. The count stayed at 13 until more of nitrogen's steps were added, which made it 14, but that came after these results had been seen, so the gain is no test. It grew the metal in just 2 of 12 more that had been set aside as poorer tests. It grew a conducting nitride in 2 of 10 that did, and only from 450 °C. Of 28 that gave an oxide, another nitride or nothing, it wrongly grew the conductor in 11 (4 with that crowding), and nothing in 14. With O₂ or O₃ as the only co-reactant, all 12 processes of Co, Cu, Ni and W really gave oxides, but it gave the metal in 7. It was off by a mean 122 K (23% of the absolute temperature; +89 K with its sign) in 11 lowest reported temperatures of growth, most of all on the nitrides, against 79 K for guessing their median. In 11 temperatures of decomposition, many only bounds and none on Cu or Ni, it was off by 264 K (51%; +264 K), or 135 K (26%; +84 K) with graphite, against 66 K. Those figures count as 650 °C the 2 that didn't grow below that, and the 7 that didn't decompose (1 with graphite)."], "members": [{"member": "Mo(110)", "note": "Perhaps lower in rev-vdW-DF2, r²SCAN+rVV10, optB88-vdW and RPBE. At 225 °C in RPBE the deposit rises in step with the precursor's dose, though the precursor alone deposits almost nothing. That run has only the shared steps, and may crowd the precursor's own O, N or Si differently, so either result may be false. The precursor's carbon has no sink in the model's main runs, so any that stays shuts the face, and limits the growth by assumption. A lack of deposition by the precursor alone, or a window's upper end, is therefore no sign that it's stable. In the other limit, if its carbon can also become graphite with no barrier, which may be too easy, the precursor alone first goes on depositing at 150 °C in rev-vdW-DF2."}, {"member": "Mo(111)", "note": "None up to 923 K in RPBE. Perhaps lower in rev-vdW-DF2, r²SCAN+rVV10 and optB88-vdW. The precursor's carbon has no sink in the model's main runs, so any that stays shuts the face, and limits the growth by assumption. A lack of deposition by the precursor alone, or a window's upper end, is therefore no sign that it's stable. In the other limit, if its carbon can also become graphite with no barrier, which may be too easy, the precursor alone first goes on depositing at 250 °C in rev-vdW-DF2."}, {"member": "Mo(321)", "note": "Perhaps lower in rev-vdW-DF2, r²SCAN+rVV10, optB88-vdW and RPBE. In the model all sites are alike, and each fragment and top has the best place that was found, so on this face every site can act as the step's edge, and the terraces have no paths of their own. As the precursor lands, a ligand already lets go of much of its hold on the metal, so its binding includes that, and its first barriers aren't those of the whole molecule. Whether a search finds such a form is partly chance, and can make similar precursors' binding differ by over 2 eV. The precursor's carbon has no sink in the model's main runs, so any that stays shuts the face, and limits the growth by assumption. A lack of deposition by the precursor alone, or a window's upper end, is therefore no sign that it's stable. In the other limit, if its carbon can also become graphite with no barrier, which may be too easy, the precursor alone first goes on depositing at 150 °C in rev-vdW-DF2. Near or below the simulated amounts of C*, DFT's layers rebuild the face or react, so their saturation is unsure, and a real face may go on reacting."}]}, {"quantity": "the lowest temperature at which the precursor by itself goes on depositing if its carbon can also become graphite with no barrier, in K", "methods_and_checks": ["Our own mean-field simulations of thermal ALD on one face of the film, every 25 °C from 50 to 650 °C, with rate constants from plane-wave DFT: rev-vdW-DF2's structures and vibrations, and each functional's single points. The model has only the film's own surface and buries free carbon only where a quantity says so, so it can miss the decomposition that ends a real window. It assumes that by-products never return, so that an uphill cycle can run, that a dose of Si or B limits itself, and that just one layer of a compound film can react in a cycle, and mixes freely. It also assumes that H and a co-reactant's own species don't crowd the precursor's, though in DFT's layers they do. Many windows rest on that, so a note gives rev-vdW-DF2's value with shared crowding where it differs. Each cycle has its own list of steps, whose choice can change a carbon-bearing precursor's growth hundreds of times, and decide whether there is any. A full layer can jam, since a step's products need their whole size in it, which can give a false lack of growth. Growth can be very sensitive to those sizes: making one residue 7% smaller cut one cycle's a hundredfold, and giving fragments that differ only in H their own sizes, in place of one, moved some onsets by over 200 K, in several functionals alike. Growth counts as the film's where it's near its composition, the precursor doesn't go on depositing with its residues, and no one foreign solid stays favoured, with over one atom a nm² of its foreign elements on the face, through all the doses (in unlimited growth, the precursor's) of the last cycle, or of most of the last ones where they swing. One usually is after some dose, so a real film may be impure. Growth doesn't count as self-limited where a longer dose of the precursor, or of a co-reactant with Al or Zn, was found to raise the deposit steeply, to several layers. All four functionals put every checked deposition from a halide, a carbonyl or RuO4 too far uphill, by about half of its enthalpy's mean size, so a lack of growth, or etching, may be false even where they agree. This model missed our pass mark against published processes (70% of each outcome right, and temperatures within 50 K, better than guessing their median and 75% in order). So did an earlier version, whose cases guided its changes. It ran at its own doses, on flat faces, and is fitted to no case, but wasn't built blind to any. Growth counted, self-limited or not, at any temperature that the paper tried, unless one foreign solid stayed favoured. The figures are rev-vdW-DF2's. Its new cases are too few for a pass. Of 6 processes that grew the metal, it grew it in 3, but all of those are just old cases with one more dose. In 6 that grew an oxide or a nitride, it grew no metal, but nothing else either. For 7 precursors, its temperatures of decomposition were a mean 219 K from the published ones (42% of the absolute temperature; +162 K with its sign), or 120 K (23%; +40 K) if their carbon can become graphite, against 85 K for guessing their median. Many of the published ones are only upper bounds, and one is disputed. On the old cases, which are no test of the changes, it grew the metal in 19 of the 24 that did (RPBE in 4, and rev-vdW-DF2 in 2 if every adsorbate crowds every other), and wrongly in 3 of the 11 that didn't. It was off by 78 K (16%; +58 K) in 18 lowest reported temperatures of growth, against 47 K for guessing, and by 267 K (50%; +255 K) in 8 of decomposition, or 126 K (24%; +37 K) with graphite, against 86 K. Temperatures outside 50 to 650 °C count as those ends, and without graphite 9 of the 15 precursors didn't decompose below 650 °C. Most of the processes that grew the metal burn the ligands of Ru, Rh or Ir, and none confirms the model's growth from a chloride, or of a silicide or an aluminide. The model also missed our pass mark on published processes for Co, Cu, Ni, Pt, W and four nitrides, with no silicide or aluminide among them. They were listed beforehand, but the model was then changed after runs on closely related cycles, and a few weren't calculated. In rev-vdW-DF2 it grew the metal in 13 of 15 that did (7 if every adsorbate crowds every other, and 4 in RPBE), though two of those were only a Cu precursor's own decomposition. The count stayed at 13 until more of nitrogen's steps were added, which made it 14, but that came after these results had been seen, so the gain is no test. It grew the metal in just 2 of 12 more that had been set aside as poorer tests. It grew a conducting nitride in 2 of 10 that did, and only from 450 °C. Of 28 that gave an oxide, another nitride or nothing, it wrongly grew the conductor in 11 (4 with that crowding), and nothing in 14. With O₂ or O₃ as the only co-reactant, all 12 processes of Co, Cu, Ni and W really gave oxides, but it gave the metal in 7. It was off by a mean 122 K (23% of the absolute temperature; +89 K with its sign) in 11 lowest reported temperatures of growth, most of all on the nitrides, against 79 K for guessing their median. In 11 temperatures of decomposition, many only bounds and none on Cu or Ni, it was off by 264 K (51%; +264 K), or 135 K (26%; +84 K) with graphite, against 66 K. Those figures count as 650 °C the 2 that didn't grow below that, and the 7 that didn't decompose (1 with graphite)."], "members": [{"member": "Mo(110)", "note": "Perhaps lower in RPBE. At 225 °C in RPBE the deposit rises in step with the precursor's dose, though the precursor alone deposits almost nothing. That run has only the shared steps, and may crowd the precursor's own O, N or Si differently, so either result may be false. The precursor's carbon has no sink in the model's main runs, so any that stays shuts the face, and limits the growth by assumption. A lack of deposition by the precursor alone, or a window's upper end, is therefore no sign that it's stable. In the other limit, if its carbon can also become graphite with no barrier, which may be too easy, the precursor alone first goes on depositing at 150 °C in rev-vdW-DF2."}, {"member": "Mo(111)", "note": "No temperature can be given in RPBE. The precursor's carbon has no sink in the model's main runs, so any that stays shuts the face, and limits the growth by assumption. A lack of deposition by the precursor alone, or a window's upper end, is therefore no sign that it's stable. In the other limit, if its carbon can also become graphite with no barrier, which may be too easy, the precursor alone first goes on depositing at 250 °C in rev-vdW-DF2.", "optB88-vdW": 498.0}, {"member": "Mo(321)", "note": "In the model all sites are alike, and each fragment and top has the best place that was found, so on this face every site can act as the step's edge, and the terraces have no paths of their own. As the precursor lands, a ligand already lets go of much of its hold on the metal, so its binding includes that, and its first barriers aren't those of the whole molecule. Whether a search finds such a form is partly chance, and can make similar precursors' binding differ by over 2 eV. The precursor's carbon has no sink in the model's main runs, so any that stays shuts the face, and limits the growth by assumption. A lack of deposition by the precursor alone, or a window's upper end, is therefore no sign that it's stable. In the other limit, if its carbon can also become graphite with no barrier, which may be too easy, the precursor alone first goes on depositing at 150 °C in rev-vdW-DF2. Near or below the simulated amounts of C*, DFT's layers rebuild the face or react, so their saturation is unsure, and a real face may go on reacting.", "r²SCAN+rVV10": 473.0, "optB88-vdW": 448.0}]}, {"quantity": "the width of the film's window of self-limited growth up to 400 °C, in K (25 for each temperature in it)", "methods_and_checks": ["Our own mean-field simulations of thermal ALD on one face of the film, every 25 °C from 50 to 650 °C, with rate constants from plane-wave DFT: rev-vdW-DF2's structures and vibrations, and each functional's single points. The model has only the film's own surface and buries free carbon only where a quantity says so, so it can miss the decomposition that ends a real window. It assumes that by-products never return, so that an uphill cycle can run, that a dose of Si or B limits itself, and that just one layer of a compound film can react in a cycle, and mixes freely. It also assumes that H and a co-reactant's own species don't crowd the precursor's, though in DFT's layers they do. Many windows rest on that, so a note gives rev-vdW-DF2's value with shared crowding where it differs. Each cycle has its own list of steps, whose choice can change a carbon-bearing precursor's growth hundreds of times, and decide whether there is any. A full layer can jam, since a step's products need their whole size in it, which can give a false lack of growth. Growth can be very sensitive to those sizes: making one residue 7% smaller cut one cycle's a hundredfold, and giving fragments that differ only in H their own sizes, in place of one, moved some onsets by over 200 K, in several functionals alike. Growth counts as the film's where it's near its composition, the precursor doesn't go on depositing with its residues, and no one foreign solid stays favoured, with over one atom a nm² of its foreign elements on the face, through all the doses (in unlimited growth, the precursor's) of the last cycle, or of most of the last ones where they swing. One usually is after some dose, so a real film may be impure. Growth doesn't count as self-limited where a longer dose of the precursor, or of a co-reactant with Al or Zn, was found to raise the deposit steeply, to several layers. All four functionals put every checked deposition from a halide, a carbonyl or RuO4 too far uphill, by about half of its enthalpy's mean size, so a lack of growth, or etching, may be false even where they agree. This model missed our pass mark against published processes (70% of each outcome right, and temperatures within 50 K, better than guessing their median and 75% in order). So did an earlier version, whose cases guided its changes. It ran at its own doses, on flat faces, and is fitted to no case, but wasn't built blind to any. Growth counted, self-limited or not, at any temperature that the paper tried, unless one foreign solid stayed favoured. The figures are rev-vdW-DF2's. Its new cases are too few for a pass. Of 6 processes that grew the metal, it grew it in 3, but all of those are just old cases with one more dose. In 6 that grew an oxide or a nitride, it grew no metal, but nothing else either. For 7 precursors, its temperatures of decomposition were a mean 219 K from the published ones (42% of the absolute temperature; +162 K with its sign), or 120 K (23%; +40 K) if their carbon can become graphite, against 85 K for guessing their median. Many of the published ones are only upper bounds, and one is disputed. On the old cases, which are no test of the changes, it grew the metal in 19 of the 24 that did (RPBE in 4, and rev-vdW-DF2 in 2 if every adsorbate crowds every other), and wrongly in 3 of the 11 that didn't. It was off by 78 K (16%; +58 K) in 18 lowest reported temperatures of growth, against 47 K for guessing, and by 267 K (50%; +255 K) in 8 of decomposition, or 126 K (24%; +37 K) with graphite, against 86 K. Temperatures outside 50 to 650 °C count as those ends, and without graphite 9 of the 15 precursors didn't decompose below 650 °C. Most of the processes that grew the metal burn the ligands of Ru, Rh or Ir, and none confirms the model's growth from a chloride, or of a silicide or an aluminide. The model also missed our pass mark on published processes for Co, Cu, Ni, Pt, W and four nitrides, with no silicide or aluminide among them. They were listed beforehand, but the model was then changed after runs on closely related cycles, and a few weren't calculated. In rev-vdW-DF2 it grew the metal in 13 of 15 that did (7 if every adsorbate crowds every other, and 4 in RPBE), though two of those were only a Cu precursor's own decomposition. The count stayed at 13 until more of nitrogen's steps were added, which made it 14, but that came after these results had been seen, so the gain is no test. It grew the metal in just 2 of 12 more that had been set aside as poorer tests. It grew a conducting nitride in 2 of 10 that did, and only from 450 °C. Of 28 that gave an oxide, another nitride or nothing, it wrongly grew the conductor in 11 (4 with that crowding), and nothing in 14. With O₂ or O₃ as the only co-reactant, all 12 processes of Co, Cu, Ni and W really gave oxides, but it gave the metal in 7. It was off by a mean 122 K (23% of the absolute temperature; +89 K with its sign) in 11 lowest reported temperatures of growth, most of all on the nitrides, against 79 K for guessing their median. In 11 temperatures of decomposition, many only bounds and none on Cu or Ni, it was off by 264 K (51%; +264 K), or 135 K (26%; +84 K) with graphite, against 66 K. Those figures count as 650 °C the 2 that didn't grow below that, and the 7 that didn't decompose (1 with graphite)."], "members": [{"member": "Mo(110)", "note": "At 225 °C in RPBE the deposit rises in step with the precursor's dose, though the precursor alone deposits almost nothing. That run has only the shared steps, and may crowd the precursor's own O, N or Si differently, so either result may be false. The precursor's carbon has no sink in the model's main runs, so any that stays shuts the face, and limits the growth by assumption. A lack of deposition by the precursor alone, or a window's upper end, is therefore no sign that it's stable. In the other limit, if its carbon can also become graphite with no barrier, which may be too easy, the precursor alone first goes on depositing at 150 °C in rev-vdW-DF2. Growth counts as self-limited at 425 to 650 °C in rev-vdW-DF2; 475 to 650 °C in r²SCAN+rVV10, though it's unlimited at a lower temperature. Only thresholds tell the two apart, so it may still rise in step with the dose. Near or below the simulated amounts of O*, DFT's layers rebuild the face or react, so their saturation is unsure, and a real face may go on reacting.", "r²SCAN+rVV10": 0.0, "optB88-vdW": 0.0, "RPBE": 50.0}, {"member": "Mo(111)", "note": "With shared crowding, 0 K. The precursor's own deposition leaves 25 K of rev-vdW-DF2's window if its carbon can also become graphite with no barrier. At 350 °C rev-vdW-DF2 favours solid C after Mo(C6H6)2, by 0.86 eV an atom; and MoO2 after O2, by 1.55 eV an atom. The model keeps such atoms on top, for another dose to remove, so a real film may be less pure, or that solid. The precursor's carbon has no sink in the model's main runs, so any that stays shuts the face, and limits the growth by assumption. A lack of deposition by the precursor alone, or a window's upper end, is therefore no sign that it's stable. In the other limit, if its carbon can also become graphite with no barrier, which may be too easy, the precursor alone first goes on depositing at 250 °C in rev-vdW-DF2. MoO3 leaves as fast as its vapour pressure in the model allows at 625 to 650 °C in rev-vdW-DF2; 300 to 375 °C in RPBE. That rate is an upper bound, and the pressure can be several powers of ten off, so any etching, onset or end of growth there is unsure. At 325 °C in RPBE the cycles don't settle, but swing, and their mean is given. Such swings need the model's uniform layer, and may not be real. Up to 400 °C the film is etched as MoO3 in only some functionals (325 to 400 °C in RPBE), so that may be their error. At 325 °C that gas's vapour pressure is about 1e-17 Pa in rev-vdW-DF2, 1e-21 Pa in r²SCAN+rVV10, 1e-19 Pa in optB88-vdW and 1e-6 Pa in RPBE. Near or below the simulated amounts of O*, DFT's layers rebuild the face or react, so their saturation is unsure, and a real face may go on reacting.", "r²SCAN+rVV10": 75.0, "optB88-vdW": 75.0, "RPBE": 0.0}, {"member": "Mo(321)", "note": "With shared crowding, 0 K. The precursor's own deposition leaves 0 K of rev-vdW-DF2's window if its carbon can also become graphite with no barrier. At 375 °C rev-vdW-DF2 favours solid C after Mo(C6H6)2, by 0.42 eV an atom; and MoO2 after O2, by 1.53 eV an atom; and MoO2 after H2, by 0.40 eV an atom. The model keeps such atoms on top, for another dose to remove, so a real film may be less pure, or that solid. In the model all sites are alike, and each fragment and top has the best place that was found, so on this face every site can act as the step's edge, and the terraces have no paths of their own. As the precursor lands, a ligand already lets go of much of its hold on the metal, so its binding includes that, and its first barriers aren't those of the whole molecule. Whether a search finds such a form is partly chance, and can make similar precursors' binding differ by over 2 eV. The precursor's carbon has no sink in the model's main runs, so any that stays shuts the face, and limits the growth by assumption. A lack of deposition by the precursor alone, or a window's upper end, is therefore no sign that it's stable. In the other limit, if its carbon can also become graphite with no barrier, which may be too easy, the precursor alone first goes on depositing at 150 °C in rev-vdW-DF2. MoO3 leaves as fast as its vapour pressure in the model allows at 300 to 350 °C in RPBE. That rate is an upper bound, and the pressure can be several powers of ten off, so any etching, onset or end of growth there is unsure. Near or below the simulated amounts of C* and O*, DFT's layers rebuild the face or react, so their saturation is unsure, and a real face may go on reacting.", "r²SCAN+rVV10": 25.0, "optB88-vdW": 50.0}]}]}